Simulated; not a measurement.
{"formula": "Y3Zr3Rh9Si2", "space_group": "P-62m", "property": "plasma frequency and Fermi velocity", "method": {"name": "r²SCAN", "program": "The DFT code and BoltzTraP2 26.3.1", "known_error": "In our tests on 28 metals, its plasma frequencies missed the measured ones by 13% in the median and were mostly too high, most of all in the magnets Fe and FeSn, at 1.7 and 2.6 times the measured."}, "notes": ["BoltzTraP2 interpolated the bands from 196 irreducible k-points. The sums over the Fermi surface are at 300 K, without spin–orbit coupling. The plasma frequency is Drude's, unscreened. All electrons are taken to have one mean free path λ, which isn't calculated. Correlations that make electrons heavier are left out."], "structure": {"cell": {"a": 9.844, "c": 3.499}, "sites": [["Y", "3f", 0.4111, 0, 0], ["Zr", "3f", 0.7708, 0, 0], ["Rh", "3g", 0.1638, 0, 0.5], ["Rh", "6k", 0.1867, 0.705, 0.5], ["Si", "2c", "1/3", "2/3", 0]], "relaxed_in": "r²SCAN", "starting_structure": "a guess, made by putting other elements into another crystal's structure, and relaxing or resizing it with learned potentials"}, "values": {"plasma_frequency_eV": 3.02, "rms_fermi_velocity_1e5_m_per_s": 4.59, "resistivity_times_mean_free_path_1e-16_ohm_m2": 26.1, "lowest_plasma_frequency_eV": 1.68, "highest_plasma_frequency_eV": 4.65, "resistivity_times_mean_free_path_along_best_axis_1e-16_ohm_m2": 11.7, "resistivity_times_mean_free_path_along_worst_axis_1e-16_ohm_m2": 67.4}, "ground_state": {"method": "r²SCAN", "program": "dft", "energy_above_hull_meV_per_atom": 0, "magnetic_order": "none"}, "notes_on_the_results": {"notes": ["The plasma frequency is 1.68 eV in the ab plane and 4.65 along c, with a root mean square of 3.02. On their own k-mesh, these sums have 0.28 states per eV and atom at the Fermi level.", "The resistivity times λ is 67.4 × 10⁻¹⁶ Ω m² in the ab plane and 11.7 along c, with a harmonic mean of 26.1."]}, "run_times": {"this_property": ["r²SCAN single point with band energies, 5 runs (17 atoms, 176 k-points): from 15 s (bands at 35 k-points) to 69 s (bands at 320 k-points) on 16 vCPUs (AMD EPYC), summing to 3.5 min.", "BoltzTraP2, band interpolation and Boltzmann transport, 3 runs (17 atoms): from 4 s (10 bands, 35 irreducible k-points) to 4 s (12 bands, 196 irreducible k-points) on 4 vCPUs (Intel Xeon), summing to 12 s.", "Together these used 57 vCPU-minutes."]}}